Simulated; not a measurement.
{"model": "It's a periodic stack at 0 K, which starts as one domain with abrupt, coherent interfaces, though the search may move their outermost anions. One slab of the electrode joins the film's top to the next image's bottom, which shorts the capacitor. The cell's area is 79.2 Å², each plane has 6 of the film's cations, and the electrodes are strained onto it. The alloy is one ordered arrangement, with the same composition in every layer, so its gap can differ from a random alloy's. Unless a change is named, the film starts stoichiometric, with each face ending in half of a plane of O, one for each outermost cation. Polarisation is counted from the cubic fluorite's, with every O kept between its two planes of cations.", "method": "Plane-wave PAW DFT in VASP 6.6.1 at 520 eV, with 2 irreducible k-points, Gaussian smearing of 0.15 eV and no spin. For each face the learned potential PET-MAD proposed structures, from a basin-hopping search of the registry and the outermost atoms' places, at one orientation of the electrode. Where it found several low ones, they were ranked by three DFT steps each, in a film of 6 cation planes whose middle was held as in the bulk. The whole stack's atoms and its third cell vector were then relaxed in r²SCAN+rVV10, with PET-MAD proposing the steps. Every other method is a single point on that structure. In that relaxed stack PET-MAD tried 18 anions to take and 24 places for the atom. After three DFT steps its best starts had 1.34 eV (where the defect left its sort of site) and 0.00 eV (where the defect left its sort of site) over the one that was relaxed in r²SCAN+rVV10, as a neutral cell. The defect repeats every 79 Å² (1.3×10¹⁴ cm⁻²), with its nearest image 5.2 Å away. A defect can trade electrons with the electrodes, and a charged one is then a sheet of charge, which can cost more than a dilute one would. No atom enters or leaves the cell. Where atoms took each other's sites, the defect is given where it ended. The emptied site is carried with the cation planes beside it. The bands' shifts are those of the electrostatic potential at the cations. A barrier is the distance from the Fermi level to the film's band edge, extrapolated to its outermost cations along the straight line of the electrostatic potential at its middle's atoms, whose slope is the field. In a polar (001) fluorite that line is fitted with a tail from each face, which falls to 31% a plane, so its field is the one that the middle would have without the faces' distortions. r²SCAN+rVV10's edges are those of a crystal that repeats the film's middle, on a Γ-centred mesh and without spin–orbit coupling. A layer's offset is null where it lacks a fifth or more of the bulk's anions. The outermost layer has the O on both sides of the outermost cations.", "known_errors": "Against measurements of which electrode takes more oxygen from Hf₀.₅Zr₀.₅O₂, three of four pairs are in the right order, which just misses our mark. TiN rightly comes before RuO₂, Mo and Pt, but W wrongly comes after Pt, by 0.3 eV (9%). Faces of nearly the same energy can have very different barriers, and the search can miss a lower one. Between HfO₂, Hf₀.₅Zr₀.₅O₂ and ZrO₂ on one electrode, beyond the usual shift between those films, 30% of the barriers differed by over 0.25 eV (14% of their mean), and the worst by 2.5 eV, which can reverse the change on switching. So such a difference may come from the face that was found, and not from the film or electrode.", "numerical_checks": "The relaxation took 12 DFT points, and left a largest force of 0.022 eV/Å. A single point with spin ended with moments of up to 0.16 µB, on Zr, and an energy 0.013 eV a cell lower.", "doubts": ["Some of these results are doubtful; see the notes after them."], "the_film's_bulk": {"lattice": "stress-free", "atoms_in_its_cell": 12, "that_cell's_r²SCAN+rVV10_edges_A": [5.245, 5.035, 5.057], "angles_deg": [90.0, 90.0, 90.0], "gaps_eV": {"r²SCAN+rVV10": 4.59, "PBEsol": 4.03, "LDA": 3.97, "RPBE": 4.14, "TASK": 5.33, "HSE06": 5.75}, "the_polar_phase's_r²SCAN+rVV10_polarisation_across_the_film_uC_per_cm2": 54.7, "its_PBEsol_optical_permittivity": 5.22}, "the_electrodes": {"crystal": "AlB₂-type ZrB₂", "face": "Zr-ended ZrB₂(0001)", "r²SCAN+rVV10_bulk_a_b_c_A": [3.165, 3.165, 3.546], "principal_strains_to_fit_the_film_percent": [-4.3, -4.6], "atomic_planes": 7, "atoms_in_its_first_plane": {"Zr": 10}}, "without_the_defect": {"outcome": "It stays polar, with 89% of the bulk's polarisation across its middle, though at a face it became distorted.", "r²SCAN+rVV10_barriers_at_the_bottom_and_top_eV": {"for_electrons": [1.02, 0.31], "for_holes": [3.57, 4.28]}, "r²SCAN+rVV10_upward_field_MV_per_cm": -4.1}, "r²SCAN+rVV10_surroundings": {"the_emptied_site": {"height_above_the_bottom_cation_plane_A": 16.42, "its_nearest_atoms_before_A": "Hf 2.08; Zr 2.13; Hf 2.16; Zr 2.17; O 2.49; O 2.55; O 2.55; O 2.76", "and_after_A": "Hf 1.93; Zr 1.97; Zr 2.06; Hf 2.15; O 2.48; O 2.51; O 2.51; O 2.85"}, "the_moved_or_added_atom": {"height_above_the_bottom_cation_plane_A": 18.97, "its_nearest_atoms_A": "Zr 2.02; Zr 2.15; Zr 2.18; Zr 2.22; O 2.60; O 2.83", "Bader_charge_e": -1.4, "depth_past_the_electrode's_first_plane_of_metal_A": -1.32}, "electrons_that_the_electrode's_own_atoms_gain_at_the_bottom_and_top_by_Bader": [-0.02, -0.94], "cation_planes_from_the_bottom": {"height_A": [0.0, 2.49, 5.03, 7.56, 10.09, 12.62, 15.14, 17.4], "cations'_offset_above_their_layer's_anions_A": [null, 0.25, 0.27, 0.27, 0.27, 0.27, 0.21, null], "that_offset_in_the_bulk_A": [0.29, 0.29, 0.29, 0.29, 0.29, 0.29, 0.29, 0.29], "states_at_the_Fermi_level_per_eV_and_cation": [0.084, 0.0063, 0.00053, 0.00024, 0.0011, 0.013, 0.12, 0.21], "cations'_mean_Bader_charge_e": [2.21, 2.67, 2.67, 2.67, 2.67, 2.64, 2.4, 1.95], "that_offset_without_the_defect_A": [null, 0.24, 0.26, 0.26, 0.26, 0.26, 0.17, null], "the_defect's_shift_of_the_bands_against_the_Fermi_level_eV": [0.02, 0.04, 0.05, 0.06, 0.07, 0.06, 0.27, 0.15]}}, "r²SCAN+rVV10_structure": {"formula": "O96Hf24Zr64B60", "cell_A": [[5.245, 0.0, 0.0], [0.005, 15.105, 0.0], [-0.92, -1.418, 34.06]], "only_these_atoms_are_printed": "those within 4.5 Å of the defect", "the_emptied_site_x_y_z_A": [3.59, 1.28, 16.42], "atoms_x_y_z_A": "Hf 0.09 2.62 12.60; Zr 2.67 15.03 12.71; O 1.82 1.68 13.23; O 4.44 0.95 13.37; O 3.83 3.56 13.87; O 1.05 14.06 13.87; O 1.18 3.99 13.91; O 3.81 13.54 13.91; Hf 4.98 4.84 15.12; Zr 2.43 2.42 15.15; Zr 2.29 12.89 15.15; Hf 4.71 15.05 15.17; O 0.77 1.32 15.95; O 3.66 11.38 15.95; O 3.65 3.79 16.35; O 0.90 13.87 16.42; O 0.97 3.72 16.49; O 3.61 13.88 16.61; Zr 2.15 0.24 17.29; Zr 2.38 10.29 17.36; Hf 4.97 12.46 17.37; Hf 4.83 2.38 17.41; Zr 2.32 4.97 17.52; O 0.29 0.77 18.59; O 4.05 11.08 18.64; O 2.65 14.35 18.97; Zr 0.74 11.25 20.26; Zr 3.41 12.76 20.26; Zr 0.84 14.30 20.26; Zr 0.85 2.21 20.27; Zr 3.52 0.70 20.29; B 4.30 14.28 22.03; B 1.69 0.70 22.03; B 5.16 12.78 22.04; B 1.66 12.77 22.04; B 2.57 2.21 22.04; B 2.55 14.29 22.05; B 5.19 0.69 22.05; B 2.53 11.27 22.06"}, "notes_on_the_results": {"doubts": ["The moved or added atom left the layer that it was put in, so the energy is that of the place where it ended."]}, "run_times": ["r²SCAN+rVV10 relaxation of the film's bulk crystal in VASP (12 atoms): 974 s on 32 vCPUs (AMD EPYC).", "r²SCAN+rVV10, PBEsol, LDA, RPBE, TASK band edges of the film's bulk crystal in VASP (12 atoms): 110 s on 32 vCPUs (AMD EPYC).", "HSE06 band edges of the film's bulk crystal in VASP (12 atoms): 2,856 s on 32 vCPUs (AMD EPYC).", "r²SCAN+rVV10 Berry phases and PBEsol optical permittivity of the film's bulk crystal in VASP (12 atoms): 1,084 s on 32 vCPUs (AMD EPYC).", "r²SCAN+rVV10 relaxation of an electrode's bulk crystal in VASP (3 atoms): 338 s on 16 vCPUs (AMD EPYC).", "search for an interface's structure with the learned potential PET-MAD, 2 runs (172 atoms): 930 to 1,009 s each on 32 vCPUs (AMD EPYC).", "first relaxation of a capacitor with the learned potential PET-MAD, 8 runs (208 to 244 atoms): 19 to 26 s each on 8 vCPUs (AMD EPYC, Intel Xeon).", "r²SCAN+rVV10 relaxation of a capacitor in VASP, with steps from PET-MAD, 11 runs (208 to 244 atoms): 1,961 to 29,631 s each on 32 vCPUs (AMD EPYC, Intel Xeon).", "search for a defect's site with the learned potential PET-MAD (244 atoms): 502 s on 32 vCPUs (AMD EPYC).", "r²SCAN+rVV10 single point of a capacitor in VASP, with Bader charges by critic2, 2 runs (244 atoms): 1,312 to 2,054 s each on 32 vCPUs (AMD EPYC, Intel Xeon).", "PBEsol, LDA, RPBE single points of a capacitor in VASP, 2 runs (244 atoms): 1,537 to 2,425 s each on 32 vCPUs (AMD EPYC, Intel Xeon).", "PBEsol single point of a capacitor in VASP, 2 runs (244 atoms): 1,378 to 2,136 s each on 32 vCPUs (AMD EPYC).", "r²SCAN+rVV10 single point of a capacitor with spin in VASP, 2 runs (244 atoms): 5,097 to 6,824 s each on 32 vCPUs (AMD EPYC).", "TASK single point of a capacitor in VASP (244 atoms): 1,786 s on 32 vCPUs (AMD EPYC).", "r²SCAN+rVV10 band edges and Berry phase of a crystal that repeats the film's middle in VASP (12 atoms): 101 s on 32 vCPUs (AMD EPYC)."]}